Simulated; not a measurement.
{"formula": "Sc5Sn3As", "space_group": "P6_3/mcm", "property": "magnetic ground state among collinear orders", "method": {"name": "r²SCAN", "program": "dft", "known_error": "On metals with no moment on V to Ni or in an f shell in our tests, it told rightly whether a magnet has a net moment or is an antiferromagnet in 4 of 7, gave moments to 7 of 18 that have no magnetic order, and made weak magnets' moments several times too large. Its competing phases and elements may have used any of our builds. Put on one zero, their energies agreed within 0.13 meV per atom in nine of ten, but about one magnetic run in fifty ended in another state."}, "notes": ["The moments are spins alone, and a site's is that within a sphere whose radius is about 0.4 of its atom's shortest bond.", "A label such as Sc1 counts that element's sites, in the structure's order.", "The values with spin–orbit coupling rest on a further run, with no atom moved and the spins started along c. All the others leave it out."], "caution": "Some of these results are doubtful; see the notes after them.", "values": {"magnetic_order": "antiferromagnetic", "kind_of_order_is_decided_in_this_method": true, "net_moment_μB_per_formula_unit": 0.0, "site_moments_μB": {"Sc1": [0.22, -0.22]}, "with_spin_orbit": {"sizes_of_spin_moments_μB": {"Sc": {"from": 0.0, "to": 0.23}}}, "without_it_on_the_same_k_points": {"sizes_of_spin_moments_μB": {"Sc": {"from": 0.0, "to": 0.23}}}, "list_of_orders": [{"order": "the ground state's order (spins opposed in all of the Sc1–Sc1 pairs at 4.97 Å)", "energy_meV_per_magnetic_atom": -5.9}, {"order": "spins opposed in 2/3 of the Sc1–Sc1 pairs at 4.97 Å", "energy_meV_per_magnetic_atom": -3.2}, {"order": "no moments", "energy_meV_per_magnetic_atom": 0}]}, "structure": {"cell": {"a": 8.635, "c": 6.212}, "sites": [["Sc", "4d", "1/3", "2/3", 0], ["Sc", "6g", 0.2492, 0, 0.25], ["Sn", "6g", 0.6018, 0, 0.25], ["As", "2b", 0, 0, 0]], "relaxed_in": "r²SCAN", "starting_structure": "a guess, made by putting other elements into another crystal's structure, and relaxing or resizing it with learned potentials"}, "ground_state": {"method": "r²SCAN", "program": "dft", "energy_above_hull_meV_per_atom": 0}, "notes_on_the_results": {"notes": ["By their coarse meshes of k-points, the list's energies can be several meV off.", "Spins are parallel out to 3.11 Å, and opposed in all of the Sc1–Sc1 pairs at 4.99 Å and in all at 5.87 Å. The spins form alternating (100) layers, 2.5 to 5.0 Å apart. Only some starts reach its moments, and DFT often gives such a metal moments that the real one lacks, so this one's may not be real.", "This is the lowest state found from 15 collinear starts. The list's distances and energies, per magnetic atom, are from rougher runs with fewer k-points, on the structure relaxed from parallel spins. With the two compared states relaxed and with the full k-points, this state lies 6.6 meV per magnetic atom below the state without moments. The atoms that count as magnetic here are 2/5 of the Sc."]}}